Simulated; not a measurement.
{"series": "Wet etching by water, helped by HF, with 3 further water molecules: B⁻–F, with OH or F on the centre", "what_changes": "the number of F groups on the centre", "about": "These values are gathered from the members' own records, and the series may have further members that aren't given here. A pair of members is compared in the methods that have both. The methods disagree on it if two put it in opposite orders, each by more than any stated margin, and it's otherwise too close to tell if one is within that margin. Signs are counted likewise. A percentage is null where the mean size is within the margin. Agreement between methods doesn't show that they're right.", "quantities": [{"quantity": "the free-energy barrier at 25 °C, in kJ/mol, as the largest rise from the separate reactants, their complex or an intermediate", "methods_and_checks": ["Each cluster is a free molecule, whose name gives the bond that breaks after a dash, or as atoms 1 and 2 of its SMILES, and one step's rate isn't a film's etch rate. The functionals' values are def2-TZVPD single points by PySCF 2.15.1, in SMD water unless another continuum is named, on B3LYP-D4's structures, which a learned potential proposed, and with B3LYP-D4's vibrations. Any CCSD(T) is Psi4 1.11's DLPNO, with MP2's correction to the basis limit and ωB97M-V's solvation. The separate reactants are the cluster alone, and the etchant with its waters, each at 1 mol/L but for water, which is pure. Every method's barrier is along the path whose top is the lowest found by ωB97M-V, though it may start from a minimum beside that path, and every method's highest free energy is on that same path, which needn't be the lowest by the other methods. These calculations missed their check against measurements. ωB97M-V's barriers are 13 kJ/mol (17%) off on average for molecules in water, and order 49 of 53 clearly different pairs rightly, but its differences are about as far off as the measured ones are large. Against films' etch rates it's 27 kJ/mol (30%) off for Si, Ge and their compounds, and 44 (54%) too low for metals' oxides. It orders only 24 of 35 clear pairs of films rightly, and wrongly makes nitride faster than silica in dilute HF, and Ge slower than Si in H₂O₂.", "Water's own path also runs in such a bath, so a barrier above water's doesn't mean that this etchant slows the step."], "members": [{"member": "[B(OH)₃–F]⁻", "note": "Dissociative.", "ωB97M-V": 34.8, "PBE0-D3(BJ)": 37.5, "r²SCAN-D4": 36.1, "LC-ωPBE-D3(BJ)": 41.4, "CCSD(T)": 43.2, "ωB97M-V in C-PCM": 35.1}, {"member": "[B(OH)₂F–F]⁻", "note": "Dissociative.", "ωB97M-V": 61.0, "PBE0-D3(BJ)": 59.0, "r²SCAN-D4": 44.2, "LC-ωPBE-D3(BJ)": 70.0, "CCSD(T)": 70.1, "ωB97M-V in C-PCM": 62.0}, {"member": "[B(OH)F₂–F]⁻", "note": "Dissociative. Its record lists a doubt.", "ωB97M-V": 84.1, "PBE0-D3(BJ)": 81.5, "r²SCAN-D4": 76.3, "LC-ωPBE-D3(BJ)": 91.4, "CCSD(T)": 86.3, "ωB97M-V in C-PCM": 82.5}, {"member": "[BF₃–F]⁻", "note": "Direct.", "ωB97M-V": 139.0, "PBE0-D3(BJ)": 146.6, "r²SCAN-D4": 134.0, "LC-ωPBE-D3(BJ)": 151.9, "CCSD(T)": 144.6, "ωB97M-V in C-PCM": 139.8}], "agreement": {"margin": 4.0, "all methods": {"on_each_member's_sign": {"agree": 4, "disagree": 0}, "on_each_pair's_order": {"agree": 6, "disagree": 0}}, "PBE0-D3(BJ) against ωB97M-V": {"on_each_member's_sign": {"agree": 4, "disagree": 0}, "on_each_pair's_order": {"agree": 6, "disagree": 0}, "mean_difference": 1.43, "mean_absolute_difference_as_percent_of_the_mean_size": 4.7, "mean_absolute_difference_in_changes_between_members_as_percent_of_their_mean_size": 10.5}, "r²SCAN-D4 against ωB97M-V": {"on_each_member's_sign": {"agree": 4, "disagree": 0}, "on_each_pair's_order": {"agree": 6, "disagree": 0}, "mean_difference": -7.07, "mean_absolute_difference_as_percent_of_the_mean_size": 9.7, "mean_absolute_difference_in_changes_between_members_as_percent_of_their_mean_size": 17.0}, "LC-ωPBE-D3(BJ) against ωB97M-V": {"on_each_member's_sign": {"agree": 4, "disagree": 0}, "on_each_pair's_order": {"agree": 6, "disagree": 0}, "mean_difference": 8.95, "mean_absolute_difference_as_percent_of_the_mean_size": 11.2, "mean_absolute_difference_in_changes_between_members_as_percent_of_their_mean_size": 6.1}, "CCSD(T) against ωB97M-V": {"on_each_member's_sign": {"agree": 4, "disagree": 0}, "on_each_pair's_order": {"agree": 6, "disagree": 0}, "mean_difference": 6.32, "mean_absolute_difference_as_percent_of_the_mean_size": 7.9, "mean_absolute_difference_in_changes_between_members_as_percent_of_their_mean_size": 7.0}, "ωB97M-V in C-PCM against ωB97M-V": {"on_each_member's_sign": {"agree": 4, "disagree": 0}, "on_each_pair's_order": {"agree": 6, "disagree": 0}, "mean_difference": 0.125, "mean_absolute_difference_as_percent_of_the_mean_size": 1.2, "mean_absolute_difference_in_changes_between_members_as_percent_of_their_mean_size": 2.5}}}, {"quantity": "the path's highest free energy above the separate reactants at 25 °C, in kJ/mol", "methods_and_checks": ["Each cluster is a free molecule, whose name gives the bond that breaks after a dash, or as atoms 1 and 2 of its SMILES, and one step's rate isn't a film's etch rate. The functionals' values are def2-TZVPD single points by PySCF 2.15.1, in SMD water unless another continuum is named, on B3LYP-D4's structures, which a learned potential proposed, and with B3LYP-D4's vibrations. Any CCSD(T) is Psi4 1.11's DLPNO, with MP2's correction to the basis limit and ωB97M-V's solvation. The separate reactants are the cluster alone, and the etchant with its waters, each at 1 mol/L but for water, which is pure. Every method's barrier is along the path whose top is the lowest found by ωB97M-V, though it may start from a minimum beside that path, and every method's highest free energy is on that same path, which needn't be the lowest by the other methods. These calculations missed their check against measurements. ωB97M-V's barriers are 13 kJ/mol (17%) off on average for molecules in water, and order 49 of 53 clearly different pairs rightly, but its differences are about as far off as the measured ones are large. Against films' etch rates it's 27 kJ/mol (30%) off for Si, Ge and their compounds, and 44 (54%) too low for metals' oxides. It orders only 24 of 35 clear pairs of films rightly, and wrongly makes nitride faster than silica in dilute HF, and Ge slower than Si in H₂O₂.", "Water's own path also runs in such a bath, so a barrier above water's doesn't mean that this etchant slows the step."], "members": [{"member": "[B(OH)₃–F]⁻", "ωB97M-V": 34.8, "PBE0-D3(BJ)": 33.1, "r²SCAN-D4": 21.7, "LC-ωPBE-D3(BJ)": 41.4, "CCSD(T)": 43.2, "ωB97M-V in C-PCM": 26.6}, {"member": "[B(OH)₂F–F]⁻", "ωB97M-V": 61.0, "PBE0-D3(BJ)": 59.0, "r²SCAN-D4": 44.2, "LC-ωPBE-D3(BJ)": 70.0, "CCSD(T)": 70.1, "ωB97M-V in C-PCM": 62.0}, {"member": "[B(OH)F₂–F]⁻", "ωB97M-V": 84.1, "PBE0-D3(BJ)": 81.5, "r²SCAN-D4": 76.3, "LC-ωPBE-D3(BJ)": 91.4, "CCSD(T)": 86.3, "ωB97M-V in C-PCM": 82.5}, {"member": "[BF₃–F]⁻", "ωB97M-V": 139.0, "PBE0-D3(BJ)": 146.6, "r²SCAN-D4": 134.0, "LC-ωPBE-D3(BJ)": 151.9, "CCSD(T)": 144.6, "ωB97M-V in C-PCM": 139.8}], "agreement": {"margin": 4.0, "all methods": {"on_each_member's_sign": {"agree": 4, "disagree": 0}, "on_each_pair's_order": {"agree": 6, "disagree": 0}}, "PBE0-D3(BJ) against ωB97M-V": {"on_each_member's_sign": {"agree": 4, "disagree": 0}, "on_each_pair's_order": {"agree": 6, "disagree": 0}, "mean_difference": 0.325, "mean_absolute_difference_as_percent_of_the_mean_size": 4.4, "mean_absolute_difference_in_changes_between_members_as_percent_of_their_mean_size": 9.2}, "r²SCAN-D4 against ωB97M-V": {"on_each_member's_sign": {"agree": 4, "disagree": 0}, "on_each_pair's_order": {"agree": 6, "disagree": 0}, "mean_difference": -10.7, "mean_absolute_difference_as_percent_of_the_mean_size": 13.4, "mean_absolute_difference_in_changes_between_members_as_percent_of_their_mean_size": 12.1}, "LC-ωPBE-D3(BJ) against ωB97M-V": {"on_each_member's_sign": {"agree": 4, "disagree": 0}, "on_each_pair's_order": {"agree": 6, "disagree": 0}, "mean_difference": 8.95, "mean_absolute_difference_as_percent_of_the_mean_size": 11.2, "mean_absolute_difference_in_changes_between_members_as_percent_of_their_mean_size": 6.1}, "CCSD(T) against ωB97M-V": {"on_each_member's_sign": {"agree": 4, "disagree": 0}, "on_each_pair's_order": {"agree": 6, "disagree": 0}, "mean_difference": 6.32, "mean_absolute_difference_as_percent_of_the_mean_size": 7.9, "mean_absolute_difference_in_changes_between_members_as_percent_of_their_mean_size": 7.0}, "ωB97M-V in C-PCM against ωB97M-V": {"on_each_member's_sign": {"agree": 4, "disagree": 0}, "on_each_pair's_order": {"agree": 6, "disagree": 0}, "mean_difference": -2.0, "mean_absolute_difference_as_percent_of_the_mean_size": 3.6, "mean_absolute_difference_in_changes_between_members_as_percent_of_their_mean_size": 8.9}}}]}